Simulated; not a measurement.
{"formula": "ZrCu7Ga5", "space_group": "Imm2", "property": "Bader charges", "method": {"name": "r²SCAN, with Bader's analysis of the density", "program": "our DFT code", "known_error": "In our tests on over 100 crystals, our DFT code's and VASP's mean charges of an element differed by 0.01 e in the median, and by about 0.3 e at most, in perchlorates, where our DFT code's match a calculation with all the electrons."}, "notes": ["Sites are numbered by element in the order of the structure's list, and are given only where an element's atoms differ by 0.05 e or more.", "A Bader charge is not an oxidation state: in a salt it's usually smaller, and in an alloy it also counts how the atoms share the space.", "Our own script averages the atoms' charges, and gives any maximum of the density on a bond between two like atoms of a non-metal or metalloid to those atoms.", "Electrons between the atoms, as in an electride, count as an atom's unless the density has a maximum there."], "structure": {"cell": {"a": 4.987, "b": 8.363, "c": 8.48}, "sites": [["Zr", "2a", 0, 0, 0], ["Cu", "2b", 0, 0.5, 0.299], ["Cu", "4d", 0, 0.2724, 0.5017], ["Cu", "8e", 0.2487, 0.2528, 0.7556], ["Ga", "2a", 0, 0, 0.3519], ["Ga", "2a", 0, 0, 0.6643], ["Ga", "2b", 0, 0.5, 0.6869], ["Ga", "4d", 0, 0.3442, 0.0103]], "relaxed_in": "r²SCAN", "starting_structure": "a guess, made by putting other elements into another crystal's structure, and relaxing or resizing it with learned potentials"}, "values": {"mean_charges_e": {"Zr": 1.56, "Cu": -0.23, "Ga": 0.01}, "charges_of_unlike_sites_e": {"Ga1": 0.07, "Ga2": 0.06, "Ga3": -0.05, "Ga4": 0.0}, "mean_basin_volumes_Å3": {"Zr": 14.9, "Cu": 12.6, "Ga": 14.8}}, "ground_state": {"method": "r²SCAN", "program": "our DFT code", "energy_above_hull_meV_per_atom": 8, "magnetic_order": "none"}, "run_times": {"this_property": ["Our DFT code, r²SCAN single point with Bader charges (13 atoms, 500 k-points): 26 s on 16 vCPUs (AMD EPYC)."]}}